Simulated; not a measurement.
{"material": "amorphous Ge₂₃Sb₁₁Te₆₆", "family": "chalcogenide glasses", "design": {"Ge": 23, "As": 0, "Sb": 11, "Si": 0, "Ga": 0, "chalcogens": {"Te": 100}}, "nominal_atomic_percent": {"Ge": 23, "Sb": 11, "Te": 66.0}, "method": "One small cell of this glass, which a learned potential quenched from the melt. r²SCAN-D3 in the DFT code relaxed the atoms without spin, in a cell whose volume the potential had set, and HSE06 was run on the result. A gap lies between a cell's highest filled and lowest empty levels at Γ. The gap without tail states leaves about four orbitals per hundred atoms out of each band. The formation energy is from the elements' crystals, with no correction. The quench is many orders of magnitude faster than any real melt's, and the glass has no hydrogen or pores, so a deposited film may be denser or lighter. This composition may crystallise or unmix when it is really melted. In tests r²SCAN-D3 lowered the potential's resting cells by 20 to 75 meV/atom, so the potential's structures are approximate.", "check_against_measurements": "None of these values has been checked against measurements.", "atoms_in_the_cell": {"Ge": 18, "Sb": 10, "Te": 53}, "shows_crystalline_order": false, "formation_energy_ev_per_atom": 0.037, "r2scan_gap_ev": 0.319, "r2scan_gap_without_tail_states_ev": 0.904, "hse06_gap_ev": 0.493, "hse06_gap_without_tail_states_ev": 1.181, "relaxation": {"converged": true, "steps": 21, "energy_change_ev": -2.238, "largest_force_left_ev_per_angstrom": 0.052}, "structure_from_the_learned_potential": {"cubic_cell_side_angstrom": 14.042, "positions_angstrom": {"Ge": [[7.951, 6.69, 1.094], [0.887, 8.513, 3.474], [5.22, 13.873, 0.151], [11.525, 12.662, 7.538], [7.813, 9.921, 3.549], [13.11, 1.108, 3.049], [11.982, 13.453, 11.531], [2.755, 1.265, 3.09], [2.968, 8.121, 8.098], [4.516, 8.771, 4.633], [10.405, 7.154, 10.384], [6.756, 3.956, 6.093], [6.951, 0.583, 11.17], [11.528, 7.585, 2.976], [2.528, 3.027, 6.851], [12.149, 11.391, 3.938], [6.776, 1.949, 3.366], [2.191, 5.147, 10.187]], "Sb": [[3.825, 7.557, 14.019], [0.769, 10.915, 9.546], [9.94, 10.025, 12.561], [9.291, 1.971, 8.497], [9.258, 13.971, 0.174], [10.342, 5.957, 6.855], [4.506, 0.134, 7.913], [0.921, 13.672, 14.002], [10.539, 3.979, 1.685], [5.071, 12.271, 2.376]], "Te": [[3.772, 6.689, 6.009], [13.126, 2.005, 0.613], [2.916, 11.46, 13.514], [10.253, 9.715, 4.801], [5.507, 4.263, 3.822], [9.309, 5.052, 13.449], [7.939, 7.403, 11.327], [0.384, 8.304, 8.507], [9.228, 12.003, 6.527], [1.15, 9.818, 12.192], [6.354, 10.094, 5.865], [10.623, 8.468, 8.131], [11.502, 11.439, 9.856], [5.061, 3.065, 7.945], [12.694, 5.699, 1.369], [1.754, 0.596, 7.421], [13.324, 7.227, 5.062], [13.274, 3.072, 4.745], [4.068, 6.968, 10.169], [5.564, 3.981, 11.711], [7.253, 9.268, 9.356], [0.883, 4.741, 7.968], [7.818, 12.484, 2.836], [9.225, 5.905, 3.442], [0.46, 0.111, 11.207], [5.253, 10.778, 10.581], [0.57, 5.826, 12.129], [3.587, 10.759, 8.223], [4.254, 13.868, 10.798], [1.946, 3.577, 4.186], [12.032, 8.154, 12.135], [11.744, 12.035, 13.769], [12.817, 3.773, 11.771], [11.921, 1.157, 7.927], [13.509, 11.655, 6.203], [10.192, 1.357, 11.818], [9.443, 8.987, 1.137], [1.007, 13.377, 3.29], [3.103, 2.815, 11.063], [2.402, 10.284, 4.671], [13.335, 9.957, 1.974], [7.028, 1.884, 0.613], [5.487, 8.594, 2.159], [4.827, 0.264, 4.434], [3.045, 1.613, 0.472], [5.022, 4.971, 0.2], [8.686, 2.26, 5.603], [7.562, 6.149, 7.234], [10.975, 13.747, 3.493], [7.433, 12.355, 12.722], [7.845, 13.563, 8.773], [1.994, 6.702, 1.928], [11.15, 4.813, 9.455]]}}, "structure_relaxed_by_dft": {"cubic_cell_side_angstrom": 14.042, "positions_angstrom": {"Ge": [[8.001, 6.556, 0.933], [0.665, 8.811, 3.644], [5.046, 13.766, 14.008], [11.384, 12.628, 7.754], [7.844, 9.864, 3.528], [13.069, 1.056, 3.054], [11.986, 13.351, 11.666], [2.672, 1.521, 2.999], [2.994, 8.033, 8.003], [4.53, 8.791, 4.547], [10.67, 6.998, 10.382], [6.884, 4.021, 6.225], [6.976, 0.561, 11.246], [11.61, 6.995, 2.635], [2.89, 3.234, 6.534], [11.999, 11.513, 4.141], [7.111, 1.874, 3.288], [2.166, 5.237, 10.006]], "Sb": [[3.603, 7.759, 0.211], [0.969, 11.007, 9.448], [9.74, 9.772, 12.584], [9.262, 2.144, 8.782], [9.097, 13.967, 0.236], [10.244, 5.908, 6.829], [4.554, 0.354, 8.0], [0.911, 13.345, 0.161], [10.323, 3.684, 1.421], [4.987, 12.313, 2.404]], "Te": [[3.68, 6.689, 5.815], [13.016, 1.876, 0.57], [2.908, 11.23, 13.666], [10.164, 9.874, 5.04], [5.749, 4.169, 3.866], [9.084, 4.697, 13.169], [8.145, 7.303, 11.22], [0.442, 8.426, 8.287], [9.054, 11.947, 6.747], [1.307, 9.77, 11.953], [6.278, 10.191, 5.814], [10.796, 8.4, 8.188], [11.704, 11.318, 10.004], [5.394, 3.13, 8.264], [12.774, 4.992, 1.316], [1.809, 0.998, 7.705], [13.023, 7.264, 4.95], [13.266, 2.782, 4.995], [4.22, 6.833, 9.965], [5.165, 4.173, 12.032], [7.822, 9.452, 9.342], [1.082, 4.974, 7.669], [7.77, 12.467, 2.753], [9.288, 5.747, 3.314], [0.497, 13.991, 11.432], [5.548, 10.781, 10.239], [0.5, 5.956, 11.885], [3.727, 10.633, 8.076], [4.355, 13.933, 10.871], [1.49, 3.765, 3.796], [12.069, 8.064, 12.279], [11.439, 11.931, 13.812], [13.163, 3.624, 11.619], [11.87, 1.098, 8.252], [13.431, 11.893, 6.292], [10.263, 1.265, 11.824], [9.615, 8.801, 1.198], [1.14, 13.547, 3.495], [2.955, 2.928, 10.902], [2.44, 10.346, 4.751], [13.309, 10.427, 2.151], [6.694, 1.812, 0.581], [5.635, 8.426, 2.149], [4.881, 0.515, 4.152], [2.822, 1.485, 0.364], [4.329, 4.977, 0.482], [9.156, 2.726, 5.967], [7.494, 6.382, 7.128], [10.878, 13.798, 3.63], [7.463, 12.331, 12.673], [7.773, 13.809, 8.743], [1.573, 7.018, 1.98], [11.453, 4.737, 9.327]]}}, "run_times": ["a learned potential's quench at 0.5 K/ps in LAMMPS, 4 melts to a run, 4 runs (400 atoms): 5,289 to 6,780 s each on 4 vCPUs (AMD EPYC).", "a learned potential's quench of 6 small cells in LAMMPS (77 atoms): 188 s on 4 vCPUs (AMD EPYC).", "r²SCAN-D3 relaxation, 6 runs (77 to 81 atoms): 113 to 699 s each on 16 vCPUs (AMD EPYC, Intel Xeon).", "r²SCAN-D3 single point, 6 runs (77 to 81 atoms): 9 to 41 s each on 16 vCPUs (AMD EPYC, Intel Xeon).", "HSE06 single point, 6 runs (77 to 81 atoms): 31 to 55 s each on 16 vCPUs (AMD EPYC, Intel Xeon)."]}